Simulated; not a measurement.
{"film": "amorphous In–Ga–Zn oxide (In:Ga:Zn = 4:1:1)", "defect": "one H in an oxygen vacancy", "series": "Single H atoms in oxygen vacancies in amorphous In–Ga–Zn oxide (In:Ga:Zn = 4:1:1), from site to site", "method": "Plane-wave PAW DFT in our DFT code, at the one k-point (¼, ¼, ¼) and at the film's own fixed lattice. r²SCAN found the structures, with the middle of a smooth cutoff at 330 eV in the searches and then at 540 eV. HSE06, DD-PBE0 and HISS are single points at those structures, at 510 eV. DD-PBE0 has 1/ε∞ = 0.257 of exact exchange, by the film's calculated ε∞, and HISS is a double range-separated hybrid. An even number of electrons was relaxed without spin, and then tested for a lower magnetic state in r²SCAN, but in the hybrids only at saddles with a narrow gap. \"HSE06, relaxed\" is no single point, but has each structure converged again in HSE06. At each charge DFT relaxed starting structures about the site, and for a full shell that stayed there a learned potential proposed more. The lowest form at the site was taken, which needn't be the lowest in the cell. Where hops were searched, it then settled, step by step, into any lower minimum that it reaches with its electrons kept, either over less than 0.2 eV or, if that minimum is no hop away, by a way no higher than its lowest hop. Values are for the settled form unless they say otherwise. Only forms with the H on metal were searched, and a hydroxyl beside trapped electrons may lie lower. Further electrons count as the defect's if a metal within 4.2 Å of the H has a good share of them, so their trap may be a new bond beside it. Some starts at −1 moved metals or an O by 1 to 3 Å to make room for one, and how fast such a form arises is unknown. The learned potential followed up only the first round of those starts, and only where that gave a new or lower form. A hop moves an O or H by over 1.5 Å to another site, or changes what an H is bonded to. It keeps any trapped electrons at every minimum and saddle on its way, and in r²SCAN has a barrier back of at least 0.15 eV. Its barrier is r²SCAN's highest saddle over the start, with no zero-point energy or correction for images. Where it has several, those within 0.1 eV of that one were tested too, and some lower ones, as where its prefactor is large. Its rate adds the waiting time over any of them that lengthens the wait by a quarter or more in some method. An untested one may still be the slowest. A rate is along that one way, and counts no time in any minimum but the start. A hop's end may fall further. A single hop may be undone, so these aren't the activation energies of diffusion. Climbing-image nudged elastic bands (NEBs) ran towards the likeliest neighbouring minima. A saddle was sought at each hump, and any that converged was relaxed down both sides, until saddles, or NEBs with no hump, joined the two ends, or a few rounds had run. The lowest hops found are given, with each sort of end in turn. Rates are from harmonic transition-state theory with quantum modes and no thermal expansion, times Skodje and Truhlar's tunnelling factor for a parabolic barrier. A prefactor is one saddle's rate divided by exp(−barrier/kT), so it includes the zero-point energy, which the barrier leaves out. Every method's rate has r²SCAN's prefactor, in which any other mode within 15 cm⁻¹ of zero counts as 15. The modes are the whole cell's, at the lower cutoff. Structures and charges are r²SCAN's. In, Ga and Zn count as bonded to O within 2.65, 2.35 and 2.5 Å, and to H within 2.45, 2.2 and 2.25. A bond to O is broken or made if it passes that by 0.15 Å on both sides. Coordinates are in Å from the O, the vacant site, the H or the middle of two H.", "film's_making": "The film is modelled by 7 cubic, periodic and stoichiometric cells of 174 atoms, with no surface and no hydrogen of their own. A learned potential cooled each from a melt, at 10 K/ps from 1,900 to 700 K, at no pressure. 1 more of this film's cells was dropped for beginning to crystallise. r²SCAN relaxed the cells to zero pressure, though a cube keeps a shear stress of about 1 GPa, and aged them: it put a vacancy (neutral, and +2) or a proton at each O, or a hydride beside each metal atom, relaxed, undid that and relaxed again, and kept any form that was over 0.04 eV lower with no O–O or metal–metal bond. A wider search can still find lower ones. A sputtered or ALD film isn't made so, and its structure may differ.", "known_errors": "At 34 sites r²SCAN's search was repeated with twice the effort and another seed. Of their 50 lowest barriers, 37 stayed within 0.05 eV. The rest moved by a median of 24%, and three several-fold, mostly as the defect began in another form. At the full cutoff and with opposite finite differences, 12 hops' r²SCAN prefactors moved by 0.08 of a decade (root mean square; 20%), but the harmonic approximation itself wasn't tested. Converged again in cells eight times as large, in r²SCAN at the lower cutoff, 61 barriers moved by 0.10 eV (root mean square; 12% of their mean), and most where the defect rearranges the film widely. Nine more had saddles whose filled level lay over r²SCAN's conduction edge or within 0.3 eV of it, and at least four of those ionised. Even with their electrons kept at the defect, the nine fell by 25% on average (17% in HSE06 at those structures), and two by over 75%. At the same structures, 31 r²SCAN barriers differed in VASP by 0.05 eV (root mean square; 6%). Against the RPA at the same structures, 36 barriers of defects with H were on average 12% lower in r²SCAN, and 7 to 8% in HSE06 and DD-PBE0, while HISS's scattered by 12%. For 24 of bare vacancies, the root mean square difference was 5% in HSE06 and DD-PBE0, 10% in r²SCAN and 14% in HISS.", "lab_check": "We found no measured barrier or rate that is known to be this defect's, so these values are unchecked. Models of films' anneals and transistors' drift that were built on like calculations have missed their tests against measurements.", "cell": {"atoms": "In48 Ga12 Zn12 O102", "side_Å": 13.23, "film's_density_g/cm³": 6.37}, "site": "cell 2, site 136 (In4), an O that was chosen at random, apart from its cell's others", "charges": [{"charge": "+1", "start": {"vacant_O_site_in_the_perfect_film": {"its_metals_(and_how_many_O_each_has)": "In at 2.05 Å (6 O), In at 2.18 Å (6 O), In at 2.26 Å (6 O), In at 2.46 Å (6 O)", "Bader_charge_e": -1.28, "electron's_potential_energy_over_the_mean_at_O_eV": 0.35}, "hydrogen_is": "H on metal", "hydrogen": [{"nearest_O_Å": 2.616, "its_metals": "In at 1.79 Å (4 O), In at 2.39 Å (5 O)", "Bader_charge_e": -0.44}]}, "search": "36 relaxations at neighbouring places, 22 NEBs and 29 saddles", "ionising": "It can give electrons to the conduction band, as it becomes a hydroxyl. In r²SCAN the lowest such way found has its top 1.43 eV over the start. That is only an upper bound, and has no rate, since the band lies well over its true edge at this k-point.", "hops": [{"hop": "from H on metal to a hydroxyl", "saddles_on_the_way": 1, "H_moves_Å": [1.49], "film's_change": {"furthest_move": "O by 0.58 Å", "move_over_0.5_Å": "1 O", "bonds_made": "2 Zn–O"}, "saddle": {"its_unstable_mode_moves_most": "H", "hydrogen": [{"nearest_O_Å": 1.379, "next_O_Å": 2.69, "between_those_O_Å": 3.17, "nearest_O's_metals": "In at 2.22 Å (5 O), In at 2.27 Å (5 O), In at 2.37 Å (6 O), In at 2.40 Å (6 O)", "its_metals": "In at 1.92 Å (4 O)", "Bader_charge_e": 0.01}], "atoms_within_3.5_Å_of_the_moving_H_xyz": "H 0.00 0.00 0.00; O 0.93 -0.53 0.87; In -1.21 -0.10 -1.48; In 0.15 0.99 2.36; In 2.45 0.78 -0.40; O -0.14 -2.12 -1.65; In 0.56 -2.63 0.24; O 1.39 2.11 1.05; O -2.95 -1.08 0.70; In 0.42 3.25 -0.60; O 2.65 -0.75 -1.91; O -0.04 0.40 -3.38; O 1.81 2.19 -1.88; O -1.36 3.17 0.46", "imaginary_wavenumber_cm⁻¹": 1207}, "end": {"hydrogen_is": "a hydroxyl", "hydrogen": [{"nearest_O_Å": 0.995, "next_O_Å": 2.64, "between_those_O_Å": 3.06, "nearest_O's_metals": "In at 2.25 Å (5 O), In at 2.34 Å (5 O), In at 2.53 Å (6 O), In at 2.57 Å (6 O)", "Bader_charge_e": 0.45}], "trapped_electrons": {"of_the_highest_filled_level": "In with 4 O has 16% (and gains 0.66 e)"}}, "end_over_the_start_eV": {"r²SCAN": 0.46, "HSE06": 0.52, "DD-PBE0": 0.58, "HISS": 0.91, "HSE06, relaxed": 0.45}, "barrier_eV": {"r²SCAN": 0.9, "HSE06": 0.97, "DD-PBE0": 1.0, "HISS": 1.26, "HSE06, relaxed": 0.97}, "barrier's_range_across_methods": {"eV": 0.37, "percent_of_their_mean": 36}, "zero-point_change_eV": -0.1, "rates": {"100 °C": {"prefactor_THz": 400.0, "log10_of_the_rate_per_second": {"r²SCAN": 2.5, "HSE06": 1.5, "DD-PBE0": 1.1, "HISS": -2.4, "HSE06, relaxed": 1.5}, "range_in_decades": 4.9, "H's_rate_over_D's": 3.2}, "250 °C": {"prefactor_THz": 130.0, "log10_of_the_rate_per_second": {"r²SCAN": 5.5, "HSE06": 4.8, "DD-PBE0": 4.5, "HISS": 2.0, "HSE06, relaxed": 4.8}, "range_in_decades": 3.5, "H's_rate_over_D's": 2.0}, "400 °C": {"prefactor_THz": 86.0, "log10_of_the_rate_per_second": {"r²SCAN": 7.2, "HSE06": 6.7, "DD-PBE0": 6.5, "HISS": 4.5, "HSE06, relaxed": 6.7}, "range_in_decades": 2.7, "H's_rate_over_D's": 1.7}}, "notes": ["At the end, in r²SCAN, the highest filled level lies over the conduction edge or within 0.3 eV of it, so in a larger cell the band may take its electrons."]}, {"hop": "from H on metal to a hydroxyl", "saddles_on_the_way": 1, "H_moves_Å": [2.61], "film's_change": {"furthest_move": "O by 0.52 Å", "move_over_0.5_Å": "1 O", "bonds_made": "1 In–O and 1 Zn–O"}, "saddle": {"its_unstable_mode_moves_most": "H", "hydrogen": [{"nearest_O_Å": 1.525, "its_metals": "In at 1.86 Å (4 O)", "Bader_charge_e": -0.05}], "atoms_within_3.5_Å_of_the_moving_H_xyz": "H 0.00 0.00 0.00; O -1.14 -0.83 0.59; In 0.64 0.16 -1.74; O -1.04 -0.81 -2.67; In -0.56 -1.45 2.55; In -2.04 -1.94 -1.03; O 2.94 -0.29 0.69; In -2.86 0.42 0.94; O -0.68 1.80 -2.37; In 2.03 1.17 1.99; O 1.71 -1.78 -1.86; O 0.97 -2.66 1.55; O 0.69 0.03 3.17; In 2.40 -2.29 0.04; In -1.23 3.11 -0.92", "imaginary_wavenumber_cm⁻¹": 1083}, "end": {"hydrogen_is": "a hydroxyl", "hydrogen": [{"nearest_O_Å": 0.975, "next_O_Å": 2.93, "between_those_O_Å": 2.9, "nearest_O's_metals": "In at 2.23 Å (6 O), In at 2.26 Å (5 O), In at 2.31 Å (5 O)", "Bader_charge_e": 0.52}], "trapped_electrons": {"of_the_highest_filled_level": "In with 4 O has 22% (and gains 0.77 e)"}}, "end_over_the_start_eV": {"r²SCAN": -0.04, "HSE06": -0.01, "DD-PBE0": 0.03, "HISS": 0.33}, "barrier_eV": {"r²SCAN": 0.96, "HSE06": 1.03, "DD-PBE0": 1.06, "HISS": 1.25, "HSE06, relaxed": 1.04}, "barrier's_range_across_methods": {"eV": 0.29, "percent_of_their_mean": 27}, "zero-point_change_eV": -0.06, "rates": {"100 °C": {"prefactor_THz": 53.0, "log10_of_the_rate_per_second": {"r²SCAN": 0.7, "HSE06": -0.3, "DD-PBE0": -0.6, "HISS": -3.1, "HSE06, relaxed": -0.3}, "range_in_decades": 3.9, "H's_rate_over_D's": 2.7}, "250 °C": {"prefactor_THz": 25.0, "log10_of_the_rate_per_second": {"r²SCAN": 4.1, "HSE06": 3.4, "DD-PBE0": 3.2, "HISS": 1.4, "HSE06, relaxed": 3.4}, "range_in_decades": 2.7, "H's_rate_over_D's": 1.9}, "400 °C": {"prefactor_THz": 18.0, "log10_of_the_rate_per_second": {"r²SCAN": 6.1, "HSE06": 5.5, "DD-PBE0": 5.3, "HISS": 3.9, "HSE06, relaxed": 5.5}, "range_in_decades": 2.1, "H's_rate_over_D's": 1.7}}, "notes": ["At the end, in r²SCAN, the highest filled level lies over the conduction edge or within 0.3 eV of it, so in a larger cell the band may take its electrons.", "At the end, relaxing in HSE06 led to another structure, with a move of 0.9 Å, so that has no value."]}, {"hop": "H moves among the metals", "saddles_on_the_way": 1, "H_moves_Å": [3.61], "film's_change": {"furthest_move": "O by 1.72 Å", "move_over_0.5_Å": "2 O and 1 Zn", "bonds_broken": "2 In–O", "bonds_made": "2 Zn–O"}, "saddle": {"its_unstable_mode_moves_most": "H", "hydrogen": [{"nearest_O_Å": 2.298, "its_metals": "In at 1.73 Å (4 O)", "Bader_charge_e": -0.31}], "atoms_within_3.5_Å_of_the_moving_H_xyz": "H 0.00 0.00 0.00; In 1.12 -1.32 0.03; O -0.42 1.15 -1.94; O -0.32 0.29 2.54; Zn -1.64 -0.92 1.83; O 2.43 -0.05 -1.30; In 0.93 1.78 1.94; O -0.19 -2.41 1.40; Ga -0.88 2.71 -1.05; O -0.11 3.05 0.56; In 1.45 1.18 -2.81; O -3.10 0.53 1.33", "imaginary_wavenumber_cm⁻¹": 203}, "end": {"hydrogen_is": "H on metal", "hydrogen": [{"nearest_O_Å": 2.504, "its_metals": "In at 1.79 Å (4 O), In at 1.91 Å (5 O)", "Bader_charge_e": -0.42}]}, "end_over_the_start_eV": {"r²SCAN": 1.08, "HSE06": 1.16, "DD-PBE0": 1.17, "HISS": 1.28, "HSE06, relaxed": 1.16}, "barrier_eV": {"r²SCAN": 1.28, "HSE06": 1.31, "DD-PBE0": 1.32, "HISS": 1.42, "HSE06, relaxed": 1.32}, "barrier's_range_across_methods": {"eV": 0.14, "percent_of_their_mean": 11}, "zero-point_change_eV": -0.04, "rates": {"100 °C": {"prefactor_THz": 43.0, "log10_of_the_rate_per_second": {"r²SCAN": -3.6, "HSE06": -4.1, "DD-PBE0": -4.2, "HISS": -5.6, "HSE06, relaxed": -4.2}, "range_in_decades": 2.0, "H's_rate_over_D's": 1.2}, "250 °C": {"prefactor_THz": 40.0, "log10_of_the_rate_per_second": {"r²SCAN": 1.3, "HSE06": 1.0, "DD-PBE0": 0.9, "HISS": -0.1, "HSE06, relaxed": 0.9}, "range_in_decades": 1.4, "H's_rate_over_D's": 1.2}, "400 °C": {"prefactor_THz": 39.0, "log10_of_the_rate_per_second": {"r²SCAN": 4.0, "HSE06": 3.8, "DD-PBE0": 3.7, "HISS": 2.9, "HSE06, relaxed": 3.7}, "range_in_decades": 1.1, "H's_rate_over_D's": 1.2}}}]}], "note_on_the_runs": "A run of rough relaxations has up to four, with the time of all and the steps of the longest.", "run_times": ["rough r²SCAN relaxations of a search, in our DFT code, 9 runs (174 atoms): 378 to 548 s each on 8 vCPUs (AMD EPYC).", "rough r²SCAN bands, with their saddles and descents, in our DFT code, 22 runs (174 atoms): 182 to 2,373 s each on 8 vCPUs (AMD EPYC).", "r²SCAN saddle search and single point, in our DFT code, 4 runs (174 atoms): 324 to 385 s each on 8 vCPUs (AMD EPYC).", "single points in HSE06, DD-PBE0, HISS, with the search for lower states, in our DFT code, 6 runs (174 atoms): 45 to 114 s each on one H200.", "HSE06 saddle search and single point, in our DFT code, 3 runs (174 atoms): 32 to 35 s each on one H200.", "r²SCAN relaxation and single point, in our DFT code, 3 runs (174 atoms): 295 to 473 s each on 8 vCPUs (AMD EPYC).", "HSE06 relaxation and single point, in our DFT code, 3 runs (174 atoms): 28 to 39 s each on one H200.", "the whole cell's rough r²SCAN force constants, by finite differences, in our DFT code, 4 runs (174 atoms): 218 to 281 s each on one H200."]}